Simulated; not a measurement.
{"series": "Clusters of 2 Cu atoms", "what_changes": "the substrate", "about": "These values are gathered from the members' own records, and the series may have further members that aren't given here. A pair of members is compared in the methods that have both. The methods disagree on it if two put it in opposite orders, each by more than any stated margin, and it's otherwise too close to tell if one is within that margin. Signs are counted likewise. A percentage is null where the mean size is within the margin. Agreement between methods doesn't show that they're right.", "quantities": [{"quantity": "binding per atom, against lone adatoms, in eV"}, {"quantity": "energy per atom over the bulk metal, in eV", "methods_and_checks": ["Slab DFT in our DFT code, on the lowest flat and heaped clusters that a search with learned potentials and DFT found. Each semilocal method relaxed those, and any hybrid's or VASP's values are single points. A positive binding is a gain. One that breaks or much stretches a bond of the slab counts as reacted, and is used only where no other was found, or where most clusters react. A cluster is heaped if an atom sits on top of others, or stands over 1.2 Å above one and clearly further from the slab, so an upright one counts. Any other is called flat, and can be tilted, puckered or even three-dimensional. Either may be a saddle. This method missed our own marks against measurements. In r²SCAN+rVV10, dimers' binding on metals had a median error of 47% (0.09 eV; always guessing the measured median gives 34%), too strong in 6 of 14, with the right sign in 10 of 11 changes over 0.1 eV. Lone atoms' binding, nearly all on metals, had a median error of 26% (0.53 eV; always guessing the measured median gives 15%), too strong in 21 of 26, with the right sign in 48 of 62 changes over 0.1 eV. Whether the flat cluster of six is the lower gave the observed wetting in 50 of 59 pairs, and wrongly said 'wets' in 9 and 'does not wet' in 0, while guessing that metals alone are wetted gets 50. No nitride, silica or passivated face was among these. The search can miss a form's lowest cluster, and the slab, its mesh or a sheet's cell can be too small. A search of twice the effort from another seed, on 25 random pairs whose surface mostly stays intact, ended over 0.1 eV lower for 8 of 129 structures and as much higher for 1 (by at most 1.2 eV, or 11% of that one's binding against free atoms). It found 6 forms that the first hadn't, and missed 3. With a denser mesh (and a metal one layer thicker) or a wider sheet, the binding per atom of 12 clusters of four against free atoms moved by at most 0.09 eV (2%). Heaped less flat moved by at most 0.11 eV (10% of its mean size), but for one case whose new search missed the lowest heap, by 2.0 eV."], "members": [{"member": "4H-SiC(0001), with one H on each top Si atom", "note": "A reacted structure lies 1.2 eV lower in r²SCAN+rVV10. In PBEsol its lone adatom is another, from a wider search. Its own record lists doubts.", "r²SCAN+rVV10": 2.49, "PBEsol": 2.31, "rev-vdW-DF2": 2.11}, {"member": "Ag(111)", "r²SCAN+rVV10": 1.25, "RPBE": 0.99, "PBEsol": 1.18}, {"member": "Al(111)", "r²SCAN+rVV10": 0.82, "RPBE": 0.43, "PBEsol": 0.7}, {"member": "Co(0001)", "RPBE": 0.44, "r²SCAN+rVV10": 0.65}, {"member": "Cu(100)", "r²SCAN+rVV10": 0.54, "RPBE": 0.4, "PBEsol": 0.53}, {"member": "Cu(111)", "r²SCAN+rVV10": 0.83, "RPBE": 0.63, "PBEsol": 0.84}, {"member": "Ge(100)-(2×1), with one H on each dimer atom", "note": "A reacted structure lies 1.1 eV lower in r²SCAN+rVV10. Its own record lists doubts.", "r²SCAN+rVV10": 1.72, "PBEsol": 1.55, "rev-vdW-DF2": 1.48}, {"member": "Ir(111)", "r²SCAN+rVV10": 0.4, "RPBE": 0.24, "PBEsol": 0.41}, {"member": "Mo(110)", "r²SCAN+rVV10": 0.25, "RPBE": 0.01, "PBEsol": 0.2}, {"member": "Mo(110), with half a layer of O in threefold hollows (2×1)", "note": "A reacted structure lies 0.3 eV lower in r²SCAN+rVV10. Its own record lists doubts.", "r²SCAN+rVV10": 0.93, "RPBE": 0.74, "PBEsol": 0.87}, {"member": "Pt(111)", "note": "Its own record lists doubts.", "r²SCAN+rVV10": 0.36, "RPBE": 0.23, "PBEsol": 0.42}, {"member": "Rh(111)", "note": "Its own record lists doubts.", "PBEsol": 0.52, "r²SCAN+rVV10": 0.55, "RPBE": 0.35}, {"member": "Ru(0001)", "note": "Its own record lists doubts.", "r²SCAN+rVV10": 0.39, "RPBE": 0.18, "PBEsol": 0.35}, {"member": "Ru(0001), with a full layer of H in fcc hollows", "note": "A reacted structure lies 0.7 eV lower in r²SCAN+rVV10. Its own record lists doubts.", "r²SCAN+rVV10": 1.14, "RPBE": 1.01, "PBEsol": 1.07}, {"member": "Ru(0001), with a quarter layer of O in hcp hollows (2×2)", "note": "Its own record lists doubts.", "r²SCAN+rVV10": 0.79, "RPBE": 0.67, "PBEsol": 0.79}, {"member": "Si(100)-(2×1), with one Cl on each dimer atom", "note": "Its heaped form reaches 2.2 Å deeper than the flat one, into the surface or a hollow of it, and so isn't a mound on top. A reacted structure lies 1.1 eV lower in r²SCAN+rVV10. Its own record lists doubts.", "r²SCAN+rVV10": 1.54, "PBEsol": 1.31, "rev-vdW-DF2": 1.44}, {"member": "Si(100)-(2×1), with one F on each dimer atom", "note": "The surface reacts, and a lower structure may well have been missed.", "r²SCAN+rVV10": 1.41, "PBEsol": 1.35, "rev-vdW-DF2": 1.33}, {"member": "Si(100)-(2×1), with one H on each dimer atom", "note": "Its heaped form reaches 2.1 Å deeper than the flat one, into the surface or a hollow of it, and so isn't a mound on top. Its own record lists doubts.", "r²SCAN+rVV10": 1.59, "PBEsol": 1.39, "rev-vdW-DF2": 1.41}, {"member": "Si(100)-(2×1), with one NH₂ and one H on each dimer, and every NH₂ on the same side of the row", "note": "Its heaped form reaches 4.7 Å deeper than the flat one, into the surface or a hollow of it, and so isn't a mound on top. A reacted structure lies 0.8 eV lower in r²SCAN+rVV10. Its own record lists doubts.", "r²SCAN+rVV10": 1.45, "PBEsol": 1.24, "rev-vdW-DF2": 1.26}, {"member": "Si(100)-(2×1), with one OH and one H on each dimer, and every OH on the same side of the row", "note": "Its heaped form reaches 2.1 Å deeper than the flat one, into the surface or a hollow of it, and so isn't a mound on top. Its own record lists doubts.", "r²SCAN+rVV10": 1.56, "PBEsol": 1.38, "rev-vdW-DF2": 1.38}, {"member": "Si(110), with one H on each top Si atom", "note": "A reacted structure lies 1.4 eV lower in r²SCAN+rVV10. Its own record lists doubts.", "r²SCAN+rVV10": 2.09, "PBEsol": 1.87, "rev-vdW-DF2": 1.83}, {"member": "Si(111), with one CH₃ on each top Si atom", "note": "Its flat form's atoms differ in height by 1.4 Å, so that form isn't a level layer. The cluster that the energies use lies wholly beneath the slab's top layer, so they say nothing of how the metal binds to this surface or wets it. A cluster on top may be only metastable, and bindings can't be compared between metals here. Its own record lists doubts.", "r²SCAN+rVV10": 1.85, "PBEsol": 1.44, "rev-vdW-DF2": 1.83}, {"member": "Si(111), with one H on each top Si atom", "note": "Its flat form's atoms differ in height by 1.4 Å, so that form isn't a level layer. The cluster that the energies use lies wholly beneath the slab's top layer, so they say nothing of how the metal binds to this surface or wets it. A reacted structure lies 0.4 eV lower in r²SCAN+rVV10. Its own record lists doubts.", "r²SCAN+rVV10": 1.91, "PBEsol": 1.48}, {"member": "Si₀.₅Ge₀.₅(100)-(2×1), with one H on each dimer atom", "note": "Its heaped form reaches 2.0 Å deeper than the flat one, into the surface or a hollow of it, and so isn't a mound on top. A reacted structure lies 1.0 eV lower in r²SCAN+rVV10. Its own record lists doubts.", "r²SCAN+rVV10": 1.6, "PBEsol": 1.4, "rev-vdW-DF2": 1.41}, {"member": "Ta(110)", "r²SCAN+rVV10": -0.01, "RPBE": -0.24}, {"member": "Ti(0001)", "note": "Its own record lists doubts.", "PBEsol": 0.08, "r²SCAN+rVV10": 0.27, "RPBE": -0.12}, {"member": "TiN(111), with a full layer of F in the places of the next N", "note": "Its own record lists doubts.", "r²SCAN+rVV10": 2.74, "RPBE": 2.0, "PBEsol": 2.7}, {"member": "TiN(111), with a full layer of NH in the places of the next N", "note": "Its own record lists doubts.", "r²SCAN+rVV10": 2.01, "RPBE": 1.66, "PBEsol": 1.68}, {"member": "TiN(111), with a full layer of O in the places of the next N", "r²SCAN+rVV10": 2.13, "RPBE": 1.68, "PBEsol": 2.16}, {"member": "TiN(111), with a full layer of O in the places of the next N, and H on one O in three", "note": "In RPBE its lone adatom is another, from a wider search. Its own record lists doubts.", "r²SCAN+rVV10": 2.2, "RPBE": 1.66, "PBEsol": 2.14}, {"member": "W(110)", "r²SCAN+rVV10": 0.09, "RPBE": -0.1, "PBEsol": 0.09}, {"member": "W(110), with half a layer of O in threefold hollows (2×1)", "r²SCAN+rVV10": 0.77, "RPBE": 0.59, "PBEsol": 0.72}, {"member": "a free monolayer of MoS₂, with one top S in 16 missing", "note": "Its own record lists doubts.", "r²SCAN+rVV10": 1.2, "PBEsol": 1.17, "rev-vdW-DF2": 1.21}, {"member": "bare AlN(10-10)", "note": "Its flat form's atoms differ in height by 0.9 Å, so that form isn't a level layer.", "r²SCAN+rVV10": 1.23, "PBEsol": 1.19, "rev-vdW-DF2": 0.97}, {"member": "bare C54-TiSi₂(001)", "note": "The surface reacts, and a lower structure may well have been missed.", "r²SCAN+rVV10": -0.67, "RPBE": -0.36, "PBEsol": -0.46}, {"member": "bare GaAs(110)", "note": "Its heaped form reaches 2.6 Å deeper than the flat one, into the surface or a hollow of it, and so isn't a mound on top. Its own record lists doubts.", "r²SCAN+rVV10": 1.1, "PBEsol": 1.03, "rev-vdW-DF2": 0.94}, {"member": "bare GaN(10-10)", "note": "Its flat form's atoms differ in height by 1.0 Å, so that form isn't a level layer.", "r²SCAN+rVV10": 1.26, "PBEsol": 1.26, "rev-vdW-DF2": 1.01}, {"member": "bare Ge(100), with buckled dimers (p(2×2))", "note": "The cluster that the energies use lies wholly beneath the slab's top layer, so they say nothing of how the metal binds to this surface or wets it. In rev-vdW-DF2 its lone adatom is another, from a wider search. Its own record lists doubts.", "r²SCAN+rVV10": 0.7, "PBEsol": 0.54, "rev-vdW-DF2": 0.62}, {"member": "bare InP(110)", "note": "A reacted structure lies 0.5 eV lower in r²SCAN+rVV10. Its own record lists doubts.", "r²SCAN+rVV10": 0.94, "PBEsol": 0.89, "rev-vdW-DF2": 0.77}, {"member": "bare IrO₂(110)", "note": "Its own record lists doubts.", "r²SCAN+rVV10": 0.34, "RPBE": 0.33, "PBEsol": 0.51}, {"member": "bare MgO(100)", "r²SCAN+rVV10": 2.1, "PBEsol": 2.04, "rev-vdW-DF2": 1.75}, {"member": "bare NiAl(110)", "r²SCAN+rVV10": 0.62, "RPBE": 0.4}, {"member": "bare NiSi(010), in the setting Pnma, whose b is the shortest axis", "note": "The surface reacts, and a lower structure may well have been missed.", "r²SCAN+rVV10": -0.12, "RPBE": -0.16}, {"member": "bare RuAl(110)", "note": "Its own record lists doubts.", "PBEsol": 0.43, "r²SCAN+rVV10": 0.51, "RPBE": 0.24}, {"member": "bare RuO₂(110)", "note": "In r²SCAN+rVV10 and RPBE its lone adatom is another, from a wider search. Its own record lists doubts.", "PBEsol": 0.88, "RPBE": 0.68}, {"member": "bare Si(100), with buckled dimers (p(2×2))", "note": "Its heaped form reaches 2.4 Å deeper than the flat one, into the surface or a hollow of it, and so isn't a mound on top. In HSE06+D3(BJ) a structure is from another search. Its own record lists doubts.", "r²SCAN+rVV10": 0.6, "PBEsol": 0.68, "rev-vdW-DF2": 0.6}, {"member": "bare Si₀.₅Ge₀.₅(100), with buckled dimers (p(2×2))", "note": "Its heaped form reaches 2.4 Å deeper than the flat one, into the surface or a hollow of it, and so isn't a mound on top. Its own record lists doubts.", "r²SCAN+rVV10": 0.79, "PBEsol": 0.77, "rev-vdW-DF2": 0.7}, {"member": "bare TaC(100)", "r²SCAN+rVV10": 1.02, "RPBE": 0.85, "PBEsol": 0.93}, {"member": "bare TiC(100)", "r²SCAN+rVV10": 1.14, "RPBE": 0.94, "PBEsol": 1.09}, {"member": "bare TiN(100)", "r²SCAN+rVV10": 1.62, "RPBE": 1.37, "PBEsol": 1.57}, {"member": "bare TiN(111), ending in Ti", "note": "Its own record lists doubts.", "PBEsol": 0.12, "r²SCAN+rVV10": 0.18, "RPBE": -0.13}, {"member": "bare WC(0001), ending in W", "r²SCAN+rVV10": 0.31, "RPBE": 0.13, "PBEsol": 0.28}, {"member": "bare ZrN(100)", "r²SCAN+rVV10": 1.29, "RPBE": 1.14, "PBEsol": 1.26}, {"member": "bare bixbyite In₂O₃(111)", "note": "Its own record lists doubts.", "r²SCAN+rVV10": 1.41, "PBEsol": 1.39, "rev-vdW-DF2": 1.19}, {"member": "bare cubic TaN(100), distorted", "note": "In r²SCAN+rVV10 and RPBE its lone adatom is another, from a wider search. Its own record lists doubts.", "PBEsol": 1.21, "r²SCAN+rVV10": 1.25, "RPBE": 1.09}, {"member": "bare hexagonal La₂O₃(0001)", "r²SCAN+rVV10": 1.89, "PBEsol": 1.85, "rev-vdW-DF2": 1.66}, {"member": "bare monoclinic HfO₂(-111)", "r²SCAN+rVV10": 1.64, "PBEsol": 1.65, "rev-vdW-DF2": 1.44}, {"member": "bare monoclinic WO₃(001)", "note": "Its own record lists doubts.", "r²SCAN+rVV10": 1.02, "PBEsol": 0.97}, {"member": "bare monoclinic ZrO₂(-111)", "r²SCAN+rVV10": 1.67, "PBEsol": 1.66, "rev-vdW-DF2": 1.45}, {"member": "bare rutile TiO₂(110)", "note": "Its own record lists doubts.", "r²SCAN+rVV10": 1.57, "PBEsol": 1.63, "rev-vdW-DF2": 1.4}, {"member": "bare tetragonal W₂N(001), of the β-Mo₂N type", "note": "Its own record lists doubts.", "PBEsol": 0.5, "r²SCAN+rVV10": 0.52, "RPBE": 0.43}, {"member": "bare wurtzite ZnO(10-10)", "r²SCAN+rVV10": 1.47, "PBEsol": 1.49, "rev-vdW-DF2": 1.22}, {"member": "bare α-Al₂O₃(0001)", "note": "Its flat form's atoms differ in height by 1.4 Å, so that form isn't a level layer.", "r²SCAN+rVV10": 1.77, "PBEsol": 1.75, "rev-vdW-DF2": 1.48}, {"member": "bare α-MoO₃(010)", "note": "Its own record lists doubts.", "r²SCAN+rVV10": 0.98, "PBEsol": 0.94, "rev-vdW-DF2": 0.81}, {"member": "bare β-Mo₂N(001)", "note": "Its own record lists doubts.", "PBEsol": 0.71, "r²SCAN+rVV10": 0.79}, {"member": "bare β-Si₃N₄(0001)", "r²SCAN+rVV10": 0.42, "PBEsol": 0.36, "rev-vdW-DF2": 0.3}, {"member": "bare θ-TaN(0001), ending in Ta", "note": "Its own record lists doubts.", "PBEsol": -0.08, "r²SCAN+rVV10": -0.08, "RPBE": -0.29}, {"member": "chlorinated monoclinic HfO₂(-111), with 2.3 terminal Cl and 6.9 bridging Cl per nm²", "note": "The surface reacts, and a lower structure may well have been missed.", "r²SCAN+rVV10": 2.02, "PBEsol": 1.88, "rev-vdW-DF2": 1.78}, {"member": "fluorinated α-Al₂O₃(0001), with 15.3 bridging F per nm²", "r²SCAN+rVV10": 2.81, "PBEsol": 2.78, "rev-vdW-DF2": 2.38}, {"member": "graphene", "r²SCAN+rVV10": 2.48, "PBEsol": 2.39, "rev-vdW-DF2": 2.09}, {"member": "hydroxylated monoclinic HfO₂(-111), with 2.3 terminal OH and 2.3 bridging OH per nm²", "note": "Its own record lists doubts.", "r²SCAN+rVV10": 1.63, "PBEsol": 1.69, "rev-vdW-DF2": 1.44}, {"member": "hydroxylated α-Al₂O₃(0001), with 15.3 bridging OH per nm²", "note": "In PBEsol its lone adatom is another, from a wider search. Its own record lists doubts.", "r²SCAN+rVV10": 2.19, "PBEsol": 2.14, "rev-vdW-DF2": 1.82}, {"member": "monolayer 1T-HfS₂", "note": "Its own record lists doubts.", "r²SCAN+rVV10": 1.55, "PBEsol": 1.16, "rev-vdW-DF2": 1.32}, {"member": "monolayer 1T-PtSe₂", "r²SCAN+rVV10": 1.89, "PBEsol": 1.77, "rev-vdW-DF2": 1.66}, {"member": "monolayer 1T-SnS₂", "note": "Its flat form's atoms differ in height by 0.9 Å, so that form isn't a level layer. Its own record lists doubts.", "r²SCAN+rVV10": 1.15, "PBEsol": 0.91, "rev-vdW-DF2": 0.84}, {"member": "monolayer MoSe₂", "r²SCAN+rVV10": 2.2, "PBEsol": 2.08, "rev-vdW-DF2": 1.88}, {"member": "monolayer MoS₂", "r²SCAN+rVV10": 2.11, "PBEsol": 2.0, "rev-vdW-DF2": 1.83}, {"member": "monolayer MoTe₂", "r²SCAN+rVV10": 2.11, "PBEsol": 1.98, "rev-vdW-DF2": 1.84}, {"member": "monolayer WSe₂", "r²SCAN+rVV10": 2.29, "PBEsol": 2.17, "rev-vdW-DF2": 1.95}, {"member": "monolayer WS₂", "r²SCAN+rVV10": 2.24, "PBEsol": 2.12, "rev-vdW-DF2": 1.91}, {"member": "monolayer h-BN", "r²SCAN+rVV10": 2.48, "PBEsol": 2.39, "rev-vdW-DF2": 2.09}, {"member": "α-cristobalite SiO₂(101) with 2.4 OSiMe₃ and 2.4 OH per nm²", "note": "Its own record lists doubts.", "r²SCAN+rVV10": 2.15, "PBEsol": 2.1, "rev-vdW-DF2": 1.92}, {"member": "α-cristobalite SiO₂(101) with 4.9 Cl per nm²", "r²SCAN+rVV10": 2.47, "PBEsol": 2.37, "rev-vdW-DF2": 2.15}, {"member": "α-cristobalite SiO₂(101) with 4.9 F per nm²", "r²SCAN+rVV10": 2.67, "PBEsol": 2.65, "rev-vdW-DF2": 2.3}, {"member": "α-cristobalite SiO₂(101) with 4.9 NH₂ per nm²", "note": "Its own record lists doubts.", "r²SCAN+rVV10": 2.08, "PBEsol": 2.05, "rev-vdW-DF2": 1.79}, {"member": "α-cristobalite SiO₂(101) with 4.9 Si–CH₃ per nm²", "r²SCAN+rVV10": 2.5, "PBEsol": 2.44, "rev-vdW-DF2": 2.12}, {"member": "α-cristobalite SiO₂(101) with 4.9 Si–H per nm²", "r²SCAN+rVV10": 2.46, "PBEsol": 2.3, "rev-vdW-DF2": 2.2}, {"member": "α-cristobalite SiO₂(101) with 4.9 single silanols per nm²", "note": "Its own record lists doubts.", "r²SCAN+rVV10": 2.31, "PBEsol": 2.22, "rev-vdW-DF2": 1.95}, {"member": "β-Si₃N₄(0001) with 6.0 Si–H and 6.0 NH per nm²", "r²SCAN+rVV10": 2.21, "PBEsol": 2.05, "rev-vdW-DF2": 1.86}, {"member": "β-Si₃N₄(10-10) with 4.5 NH₂ and 4.5 NH per nm²", "note": "Its own record lists doubts.", "r²SCAN+rVV10": 1.89, "PBEsol": 1.84, "rev-vdW-DF2": 1.58}, {"member": "θ-TaN(0001), with a full layer of NH in the places of the next N", "note": "Its own record lists doubts.", "PBEsol": 1.99, "r²SCAN+rVV10": 2.06, "RPBE": 1.81}]}, {"quantity": "heaped less flat, for the whole cluster (positive if flat is lower), in eV", "methods_and_checks": ["Slab DFT in our DFT code, on the lowest flat and heaped clusters that a search with learned potentials and DFT found. Each semilocal method relaxed those, and any hybrid's or VASP's values are single points. A positive binding is a gain. One that breaks or much stretches a bond of the slab counts as reacted, and is used only where no other was found, or where most clusters react. A cluster is heaped if an atom sits on top of others, or stands over 1.2 Å above one and clearly further from the slab, so an upright one counts. Any other is called flat, and can be tilted, puckered or even three-dimensional. Either may be a saddle. This method missed our own marks against measurements. In r²SCAN+rVV10, dimers' binding on metals had a median error of 47% (0.09 eV; always guessing the measured median gives 34%), too strong in 6 of 14, with the right sign in 10 of 11 changes over 0.1 eV. Lone atoms' binding, nearly all on metals, had a median error of 26% (0.53 eV; always guessing the measured median gives 15%), too strong in 21 of 26, with the right sign in 48 of 62 changes over 0.1 eV. Whether the flat cluster of six is the lower gave the observed wetting in 50 of 59 pairs, and wrongly said 'wets' in 9 and 'does not wet' in 0, while guessing that metals alone are wetted gets 50. No nitride, silica or passivated face was among these. The search can miss a form's lowest cluster, and the slab, its mesh or a sheet's cell can be too small. A search of twice the effort from another seed, on 25 random pairs whose surface mostly stays intact, ended over 0.1 eV lower for 8 of 129 structures and as much higher for 1 (by at most 1.2 eV, or 11% of that one's binding against free atoms). It found 6 forms that the first hadn't, and missed 3. With a denser mesh (and a metal one layer thicker) or a wider sheet, the binding per atom of 12 clusters of four against free atoms moved by at most 0.09 eV (2%). Heaped less flat moved by at most 0.11 eV (10% of its mean size), but for one case whose new search missed the lowest heap, by 2.0 eV."], "members": [{"member": "Ge(100)-(2×1), with one H on each dimer atom", "note": "A reacted structure lies 1.1 eV lower in r²SCAN+rVV10. Its own record lists doubts.", "r²SCAN+rVV10": 0.64, "PBEsol": 0.75, "rev-vdW-DF2": 0.52, "HSE06+D3(BJ)": 0.47}, {"member": "Ir(111)", "r²SCAN+rVV10": 2.32, "RPBE": 1.69, "PBEsol": 2.24}, {"member": "Ru(0001), with a full layer of H in fcc hollows", "note": "A reacted structure lies 0.7 eV lower in r²SCAN+rVV10. Its own record lists doubts.", "r²SCAN+rVV10": 1.56, "RPBE": 0.82, "PBEsol": 1.54}, {"member": "Si(100)-(2×1), with one Cl on each dimer atom", "note": "Its heaped form reaches 2.2 Å deeper than the flat one, into the surface or a hollow of it, and so isn't a mound on top. A reacted structure lies 1.1 eV lower in r²SCAN+rVV10. Its own record lists doubts.", "r²SCAN+rVV10": -0.09, "PBEsol": -0.19, "HSE06+D3(BJ)": -0.14}, {"member": "Si(100)-(2×1), with one H on each dimer atom", "note": "Its heaped form reaches 2.1 Å deeper than the flat one, into the surface or a hollow of it, and so isn't a mound on top. Its own record lists doubts.", "r²SCAN+rVV10": 0.26, "PBEsol": 0.14, "rev-vdW-DF2": 0.33, "HSE06+D3(BJ)": 0.26}, {"member": "Si(100)-(2×1), with one NH₂ and one H on each dimer, and every NH₂ on the same side of the row", "note": "Its heaped form reaches 4.7 Å deeper than the flat one, into the surface or a hollow of it, and so isn't a mound on top. A reacted structure lies 0.8 eV lower in r²SCAN+rVV10. Its own record lists doubts.", "r²SCAN+rVV10": 0.8, "PBEsol": 0.44, "HSE06+D3(BJ)": 0.82}, {"member": "Si(100)-(2×1), with one OH and one H on each dimer, and every OH on the same side of the row", "note": "Its heaped form reaches 2.1 Å deeper than the flat one, into the surface or a hollow of it, and so isn't a mound on top. Its own record lists doubts.", "r²SCAN+rVV10": 0.28, "PBEsol": 0.14, "rev-vdW-DF2": 0.38, "HSE06+D3(BJ)": 0.27}, {"member": "Si(110), with one H on each top Si atom", "note": "A reacted structure lies 1.4 eV lower in r²SCAN+rVV10. Its own record lists doubts.", "r²SCAN+rVV10": 0.36, "PBEsol": 0.46, "rev-vdW-DF2": 0.15, "HSE06+D3(BJ)": 0.19}, {"member": "Si₀.₅Ge₀.₅(100)-(2×1), with one H on each dimer atom", "note": "Its heaped form reaches 2.0 Å deeper than the flat one, into the surface or a hollow of it, and so isn't a mound on top. A reacted structure lies 1.0 eV lower in r²SCAN+rVV10. Its own record lists doubts.", "r²SCAN+rVV10": 0.37, "PBEsol": 0.27, "rev-vdW-DF2": 0.35, "HSE06+D3(BJ)": 0.35}, {"member": "TiN(111), with a full layer of F in the places of the next N", "note": "Its own record lists doubts.", "r²SCAN+rVV10": -0.22, "PBEsol": -0.24}, {"member": "TiN(111), with a full layer of NH in the places of the next N", "note": "Its own record lists doubts.", "RPBE": -0.59, "PBEsol": 0.44}, {"member": "TiN(111), with a full layer of O in the places of the next N", "r²SCAN+rVV10": 0.38, "RPBE": -0.13, "PBEsol": 0.21}, {"member": "TiN(111), with a full layer of O in the places of the next N, and H on one O in three", "note": "In RPBE its lone adatom is another, from a wider search. Its own record lists doubts.", "r²SCAN+rVV10": -0.09, "RPBE": -0.43}, {"member": "bare GaAs(110)", "note": "Its heaped form reaches 2.6 Å deeper than the flat one, into the surface or a hollow of it, and so isn't a mound on top. Its own record lists doubts.", "r²SCAN+rVV10": 0.87, "HSE06+D3(BJ)": 1.03}, {"member": "bare Ge(100), with buckled dimers (p(2×2))", "note": "The cluster that the energies use lies wholly beneath the slab's top layer, so they say nothing of how the metal binds to this surface or wets it. In rev-vdW-DF2 its lone adatom is another, from a wider search. Its own record lists doubts.", "r²SCAN+rVV10": 0.48, "PBEsol": 0.67, "rev-vdW-DF2": 0.39, "HSE06+D3(BJ)": 0.4}, {"member": "bare InP(110)", "note": "A reacted structure lies 0.5 eV lower in r²SCAN+rVV10. Its own record lists doubts.", "r²SCAN+rVV10": 0.94, "PBEsol": 0.84, "rev-vdW-DF2": 0.82, "HSE06+D3(BJ)": 0.88}, {"member": "bare MgO(100)", "r²SCAN+rVV10": -0.16, "PBEsol": -0.2, "rev-vdW-DF2": -0.32, "HSE06+D3(BJ)": -0.22}, {"member": "bare RuAl(110)", "note": "Its own record lists doubts.", "PBEsol": 2.04, "RPBE": 1.57}, {"member": "bare RuO₂(110)", "note": "In r²SCAN+rVV10 and RPBE its lone adatom is another, from a wider search. Its own record lists doubts.", "PBEsol": 2.12, "r²SCAN+rVV10": 2.13, "RPBE": 1.62}, {"member": "bare Si(100), with buckled dimers (p(2×2))", "note": "Its heaped form reaches 2.4 Å deeper than the flat one, into the surface or a hollow of it, and so isn't a mound on top. In HSE06+D3(BJ) a structure is from another search. Its own record lists doubts.", "r²SCAN+rVV10": 0.3, "rev-vdW-DF2": 0.38, "HSE06+D3(BJ)": 0.3}, {"member": "bare Si₀.₅Ge₀.₅(100), with buckled dimers (p(2×2))", "note": "Its heaped form reaches 2.4 Å deeper than the flat one, into the surface or a hollow of it, and so isn't a mound on top. Its own record lists doubts.", "r²SCAN+rVV10": 0.1, "rev-vdW-DF2": 0.11, "HSE06+D3(BJ)": 0.1}, {"member": "bare TiC(100)", "r²SCAN+rVV10": 1.21, "RPBE": 0.57}, {"member": "bare TiN(100)", "r²SCAN+rVV10": 0.48, "RPBE": -0.09, "PBEsol": 0.47}, {"member": "bare cubic TaN(100), distorted", "note": "In r²SCAN+rVV10 and RPBE its lone adatom is another, from a wider search. Its own record lists doubts.", "RPBE": 0.41}, {"member": "bare hexagonal La₂O₃(0001)", "r²SCAN+rVV10": 0.32, "PBEsol": 0.29, "rev-vdW-DF2": 0.12, "HSE06+D3(BJ)": 0.09}, {"member": "bare rutile TiO₂(110)", "note": "Its own record lists doubts.", "r²SCAN+rVV10": 1.38, "PBEsol": 1.12, "rev-vdW-DF2": 1.02, "HSE06+D3(BJ)": 1.48}, {"member": "fluorinated α-Al₂O₃(0001), with 15.3 bridging F per nm²", "r²SCAN+rVV10": -0.16, "PBEsol": -0.11}, {"member": "hydroxylated α-Al₂O₃(0001), with 15.3 bridging OH per nm²", "note": "In PBEsol its lone adatom is another, from a wider search. Its own record lists doubts.", "r²SCAN+rVV10": -0.93}, {"member": "monolayer 1T-HfS₂", "note": "Its own record lists doubts.", "r²SCAN+rVV10": 1.01, "PBEsol": 1.31, "rev-vdW-DF2": 0.78, "HSE06+D3(BJ)": 0.77}, {"member": "monolayer 1T-PtSe₂", "r²SCAN+rVV10": 0.53, "PBEsol": 0.53, "rev-vdW-DF2": 0.29, "HSE06+D3(BJ)": 0.49}, {"member": "monolayer MoSe₂", "r²SCAN+rVV10": 0.01, "rev-vdW-DF2": -0.1}, {"member": "monolayer MoS₂", "r²SCAN+rVV10": 0.08, "PBEsol": 0.08, "rev-vdW-DF2": -0.06}, {"member": "monolayer MoTe₂", "r²SCAN+rVV10": 0.09, "PBEsol": 0.14, "HSE06+D3(BJ)": 0.11}, {"member": "monolayer WSe₂", "r²SCAN+rVV10": -0.14, "PBEsol": -0.11, "rev-vdW-DF2": -0.19, "HSE06+D3(BJ)": -0.09}, {"member": "monolayer WS₂", "r²SCAN+rVV10": -0.11, "PBEsol": -0.08, "rev-vdW-DF2": -0.19, "HSE06+D3(BJ)": -0.1}, {"member": "α-cristobalite SiO₂(101) with 4.9 Cl per nm²", "r²SCAN+rVV10": 0.42, "PBEsol": 0.37, "rev-vdW-DF2": 0.21, "HSE06+D3(BJ)": 0.24}, {"member": "α-cristobalite SiO₂(101) with 4.9 F per nm²", "r²SCAN+rVV10": -0.11, "PBEsol": -0.13, "rev-vdW-DF2": -0.06}, {"member": "α-cristobalite SiO₂(101) with 4.9 NH₂ per nm²", "note": "Its own record lists doubts.", "r²SCAN+rVV10": 0.19, "rev-vdW-DF2": 0.11}, {"member": "α-cristobalite SiO₂(101) with 4.9 Si–CH₃ per nm²", "r²SCAN+rVV10": -0.26, "PBEsol": -0.2, "HSE06+D3(BJ)": -0.4}, {"member": "α-cristobalite SiO₂(101) with 4.9 Si–H per nm²", "r²SCAN+rVV10": 0.24, "PBEsol": 0.46, "rev-vdW-DF2": 0.0, "HSE06+D3(BJ)": -0.09}, {"member": "α-cristobalite SiO₂(101) with 4.9 single silanols per nm²", "note": "Its own record lists doubts.", "PBEsol": -0.09}, {"member": "β-Si₃N₄(10-10) with 4.5 NH₂ and 4.5 NH per nm²", "note": "Its own record lists doubts.", "r²SCAN+rVV10": 0.22, "PBEsol": 0.22, "rev-vdW-DF2": 0.19, "HSE06+D3(BJ)": 0.08}, {"member": "θ-TaN(0001), with a full layer of NH in the places of the next N", "note": "Its own record lists doubts.", "PBEsol": 0.22, "RPBE": -0.68}]}]}